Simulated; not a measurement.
{"property": "how strain changes a hop's barrier", "host": "quartz-type GeO2", "formula": "GeO2", "defect": "an interstitial He", "symbol": "He_i", "charges": [0], "method": "Plane-wave PAW DFT, as the runs below name it.", "no_result": "The saddle search stopped at step 6 on a point that it couldn't confirm as either a saddle or a minimum.", "run_times": ["r²SCAN relaxation and search for lower states of the perfect supercell, in the DFT code (126 atoms): 163 s on 8 vCPUs (AMD EPYC).", "r²SCAN relaxation and search for lower states, in the DFT code (127 atoms): 243 s on 8 vCPUs (AMD EPYC 9755).", "r²SCAN relaxations and searches for lower states under strain of the perfect supercell, in the DFT code, 4 runs (126 atoms): 282 to 510 s each on 8 vCPUs (AMD EPYC).", "r²SCAN relaxations and searches for lower states under strain, in the DFT code (127 atoms): 1,032 s on 8 vCPUs (AMD EPYC 9755).", "r²SCAN saddle search and search for lower states, in the DFT code, 2 runs: 375 to 456 s each on 8 vCPUs (AMD EPYC 9755)."]}